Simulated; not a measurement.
{"material": "amorphous Ge₂₂Ga₁₃Si₉Se₅₆", "family": "chalcogenide glasses", "design": {"Ge": 22, "As": 0, "Sb": 0, "Si": 9, "Ga": 13, "chalcogens": {"Se": 100}}, "nominal_atomic_percent": {"Ge": 22, "Ga": 13, "Si": 9, "Se": 56.0}, "method": "One small cell of this glass, which a learned potential quenched from the melt. r²SCAN-D3 in the DFT code relaxed the atoms without spin, in a cell whose volume the potential had set, and HSE06 was run on the result. A gap lies between a cell's highest filled and lowest empty levels at Γ. The gap without tail states leaves about four orbitals per hundred atoms out of each band. The formation energy is from the elements' crystals, with no correction. The quench is many orders of magnitude faster than any real melt's, and the glass has no hydrogen or pores, so a deposited film may be denser or lighter. This composition may crystallise or unmix when it is really melted. In tests r²SCAN-D3 lowered the potential's resting cells by 20 to 75 meV/atom, so the potential's structures are approximate.", "check_against_measurements": "None of these values has been checked against measurements.", "atoms_in_the_cell": {"Ga": 10, "Ge": 17, "Se": 44, "Si": 7}, "shows_crystalline_order": false, "formation_energy_ev_per_atom": -0.35, "r2scan_gap_ev": 1.1, "r2scan_gap_without_tail_states_ev": 1.858, "hse06_gap_ev": 1.492, "hse06_gap_without_tail_states_ev": 2.285, "relaxation": {"converged": true, "steps": 11, "energy_change_ev": -1.61, "largest_force_left_ev_per_angstrom": 0.05}, "structure_from_the_learned_potential": {"cubic_cell_side_angstrom": 12.919, "positions_angstrom": {"Ga": [[7.202, 12.196, 2.894], [9.053, 5.086, 4.925], [10.144, 8.622, 5.28], [10.559, 11.923, 6.04], [3.392, 10.381, 2.603], [8.906, 8.411, 9.27], [5.446, 6.978, 10.099], [9.545, 2.077, 3.976], [4.46, 11.138, 5.939], [10.837, 2.5, 7.676]], "Ge": [[10.211, 12.416, 9.856], [1.25, 0.477, 1.102], [12.5, 8.878, 8.271], [1.372, 6.451, 9.181], [0.089, 9.961, 1.729], [3.131, 1.438, 7.367], [1.356, 2.605, 8.731], [6.97, 8.754, 3.725], [5.726, 5.629, 2.357], [12.428, 4.92, 4.066], [5.207, 1.698, 11.75], [9.568, 5.253, 11.381], [3.853, 0.827, 0.897], [10.445, 12.136, 12.738], [8.299, 2.515, 0.284], [9.533, 11.497, 2.299], [5.231, 0.595, 8.495]], "Se": [[4.262, 9.184, 4.474], [2.386, 5.022, 0.298], [10.216, 4.207, 2.948], [9.459, 7.175, 0.067], [12.566, 6.647, 2.248], [7.915, 12.165, 8.832], [10.846, 1.669, 0.377], [0.481, 1.46, 10.696], [2.264, 7.36, 7.085], [12.035, 9.974, 5.902], [9.734, 9.112, 2.93], [3.928, 3.422, 6.261], [8.178, 9.026, 6.837], [6.946, 8.884, 10.799], [11.718, 0.209, 7.784], [3.167, 5.863, 3.558], [12.703, 3.998, 7.58], [6.267, 5.441, 11.785], [2.69, 12.735, 5.736], [10.776, 6.411, 5.969], [3.183, 7.888, 10.518], [7.546, 1.749, 2.676], [1.401, 11.748, 3.031], [4.206, 12.777, 10.539], [0.006, 11.522, 12.655], [9.737, 2.517, 9.877], [12.007, 4.81, 11.637], [5.137, 11.702, 1.507], [5.966, 8.026, 1.396], [7.373, 0.554, 12.146], [1.275, 10.561, 8.861], [4.343, 2.481, 2.601], [2.93, 4.269, 9.792], [6.248, 2.78, 9.174], [6.708, 12.295, 5.393], [10.762, 9.803, 9.912], [6.912, 6.281, 4.483], [9.56, 6.156, 9.12], [10.921, 0.064, 3.842], [0.787, 2.775, 2.939], [4.869, 10.08, 8.076], [2.338, 8.785, 0.961], [5.705, 6.17, 7.897], [8.891, 2.888, 6.192]], "Si": [[2.905, 9.043, 8.51], [11.544, 2.645, 11.277], [4.679, 4.192, 8.259], [1.856, 6.671, 1.805], [2.605, 3.918, 2.294], [8.356, 11.338, 6.754], [7.277, 7.341, 12.53]]}}, "structure_relaxed_by_dft": {"cubic_cell_side_angstrom": 12.919, "positions_angstrom": {"Ga": [[7.182, 12.277, 3.016], [9.15, 5.093, 4.755], [10.106, 8.59, 5.432], [10.514, 11.876, 6.012], [3.205, 10.681, 2.631], [8.956, 8.354, 9.278], [5.45, 6.922, 10.161], [9.628, 2.044, 3.938], [4.287, 11.112, 5.914], [10.839, 2.604, 7.675]], "Ge": [[10.366, 12.507, 9.675], [0.993, 0.618, 0.795], [12.421, 8.806, 8.224], [1.328, 6.349, 9.263], [12.864, 10.163, 1.619], [3.236, 1.164, 7.591], [1.352, 2.522, 8.631], [7.071, 8.668, 3.801], [5.71, 5.88, 2.104], [12.585, 4.891, 3.991], [5.248, 1.024, 11.813], [9.482, 5.242, 11.511], [3.761, 1.109, 0.91], [10.491, 12.002, 12.354], [8.356, 2.399, 0.262], [9.431, 11.375, 2.227], [5.171, 0.038, 8.755]], "Se": [[3.81, 9.341, 4.435], [2.521, 5.417, 0.245], [10.358, 4.112, 2.858], [9.505, 7.329, 0.097], [12.71, 6.94, 2.495], [8.052, 12.33, 8.818], [10.829, 1.478, 0.262], [0.457, 1.444, 10.601], [2.265, 7.22, 7.112], [11.991, 9.963, 5.859], [9.513, 8.989, 3.106], [4.281, 3.067, 6.506], [8.103, 9.04, 6.866], [6.918, 8.89, 10.666], [11.718, 0.284, 7.601], [3.317, 6.081, 3.506], [12.772, 3.998, 7.488], [6.254, 5.59, 12.012], [2.585, 12.763, 5.76], [10.745, 6.387, 5.897], [3.234, 7.864, 10.502], [7.606, 1.787, 2.718], [1.226, 12.041, 2.853], [4.15, 12.138, 10.812], [0.033, 11.432, 12.368], [9.771, 2.514, 9.845], [12.025, 4.779, 11.873], [5.029, 11.985, 1.666], [6.069, 8.412, 1.368], [7.503, 0.304, 12.227], [1.243, 10.429, 8.865], [4.614, 2.909, 2.332], [2.775, 4.189, 9.812], [5.966, 2.432, 9.808], [6.521, 12.316, 5.494], [10.732, 9.9, 9.748], [6.968, 6.152, 4.449], [9.695, 6.152, 9.198], [10.85, 12.866, 3.809], [0.972, 2.982, 2.76], [4.831, 10.038, 7.988], [2.248, 9.074, 0.938], [5.854, 5.834, 8.102], [8.948, 2.916, 6.125]], "Si": [[2.883, 8.946, 8.455], [11.589, 2.712, 11.256], [4.693, 3.955, 8.528], [1.906, 6.961, 1.826], [2.743, 4.172, 2.179], [8.279, 11.378, 6.769], [7.36, 7.528, 12.555]]}}, "run_times": ["a learned potential's quench at 0.5 K/ps in LAMMPS, 4 melts to a run, 4 runs (400 atoms): 4,765 to 6,520 s each on 4 vCPUs (AMD EPYC, Intel Xeon).", "a learned potential's quench of 6 small cells in LAMMPS (78 atoms): 257 s on 4 vCPUs (AMD EPYC).", "r²SCAN-D3 relaxation, 6 runs (77 to 78 atoms): 80 to 381 s each on 16 vCPUs (AMD EPYC, Intel Xeon).", "r²SCAN-D3 single point, 6 runs (77 to 78 atoms): 9 to 17 s each on 16 vCPUs (AMD EPYC, Intel Xeon).", "HSE06 single point, 6 runs (77 to 78 atoms): 25 to 30 s each on 16 vCPUs (AMD EPYC)."]}